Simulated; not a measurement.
{"material": "amorphous Si₄₆Y₂₈Al₂₆ oxynitride with 12% N", "family": "silicate, aluminate and oxynitride glasses", "design": {"Al": 26, "Mg": 0, "Sr": 0, "La": 0, "Y": 28, "Sc": 0, "Ta": 0, "Ti": 0, "nitrogen": 12}, "nominal_atomic_percent": {"Si": 17.48, "Y": 10.64, "Al": 9.88, "O": 54.57, "N": 7.44}, "method": "One small cell of this glass, which a learned potential quenched from the melt. r²SCAN in the DFT code relaxed the atoms without spin, in a cell whose volume the potential had set, and HSE06 was run on the result. A gap lies between a cell's highest filled and lowest empty levels at Γ, so tail and defect states count. The formation energy is from the elements' crystals and O₂ and N₂ molecules, with no correction. The quench is many orders of magnitude faster than any real melt's, and the glass has no hydrogen or pores, so a deposited film may be denser or lighter. This composition may crystallise, unmix or lose nitrogen when it is really melted.", "check_against_measurements": "None of these values has been checked against measurements.", "atoms_in_the_cell": {"Al": 8, "N": 6, "O": 43, "Si": 14, "Y": 8}, "shows_crystalline_order": false, "formation_energy_ev_per_atom": -2.959, "r2scan_gap_ev": 3.368, "hse06_gap_ev": 4.239, "relaxation": {"converged": true, "steps": 7, "energy_change_ev": -0.137, "largest_force_left_ev_per_angstrom": 0.033}, "structure_from_the_learned_potential": {"cubic_cell_side_angstrom": 10.083, "positions_angstrom": {"Al": [[6.495, 4.997, 1.673], [3.904, 4.995, 3.593], [7.53, 1.459, 5.559], [8.463, 2.843, 3.218], [1.639, 9.735, 4.29], [0.149, 3.165, 5.895], [2.297, 10.002, 10.02], [3.026, 5.714, 7.916]], "N": [[6.276, 1.546, 9.657], [2.146, 5.428, 3.175], [4.117, 3.239, 3.935], [9.816, 4.922, 5.926], [3.686, 2.703, 9.796], [4.608, 1.816, 7.287]], "O": [[6.145, 8.543, 1.965], [9.664, 4.132, 2.923], [5.588, 9.478, 7.924], [6.783, 3.571, 2.949], [4.872, 8.65, 5.106], [1.197, 1.159, 0.44], [8.341, 10.005, 5.123], [8.81, 6.54, 8.199], [3.927, 0.102, 0.588], [4.702, 5.157, 1.94], [1.242, 6.341, 7.856], [0.411, 1.981, 7.294], [8.399, 8.419, 3.166], [7.165, 4.128, 0.342], [5.155, 1.614, 2.07], [1.548, 2.69, 4.975], [2.193, 0.18, 8.258], [3.747, 7.071, 6.912], [9.656, 9.658, 8.109], [1.221, 8.678, 0.224], [8.334, 1.126, 2.624], [7.586, 6.22, 2.346], [9.51, 7.492, 5.91], [4.725, 4.651, 7.924], [6.168, 1.515, 4.485], [7.329, 0.962, 7.186], [1.892, 2.867, 2.446], [2.964, 0.771, 3.894], [0.517, 7.055, 2.224], [4.788, 6.061, 4.609], [8.74, 2.579, 4.964], [0.311, 10.042, 3.3], [2.486, 3.904, 7.787], [0.88, 4.679, 0.733], [7.488, 3.522, 8.03], [3.458, 7.384, 1.738], [2.386, 8.256, 3.744], [5.77, 6.393, 0.176], [1.423, 9.85, 6.001], [8.449, 8.109, 0.543], [8.956, 2.216, 9.911], [3.152, 6.074, 9.679], [6.412, 6.961, 6.59]], "Si": [[5.528, 2.514, 3.403], [4.725, 1.593, 0.442], [5.922, 1.007, 8.038], [4.249, 6.279, 0.737], [2.073, 7.058, 2.684], [2.638, 2.41, 3.854], [7.547, 7.811, 1.862], [3.984, 3.163, 8.163], [4.972, 7.133, 5.793], [8.827, 9.944, 3.581], [9.926, 6.23, 6.947], [1.133, 4.308, 2.31], [7.516, 2.816, 9.488], [0.782, 0.382, 7.388]], "Y": [[4.446, 9.33, 2.837], [7.904, 8.691, 7.006], [0.312, 6.836, 9.979], [1.227, 2.969, 9.446], [9.361, 6.241, 4.013], [3.787, 9.774, 6.726], [9.429, 0.12, 0.421], [6.717, 5.492, 8.361]]}}, "structure_relaxed_by_dft": {"cubic_cell_side_angstrom": 10.083, "positions_angstrom": {"Al": [[6.468, 5.024, 1.612], [3.908, 4.988, 3.584], [7.53, 1.474, 5.598], [8.464, 2.838, 3.222], [1.629, 9.733, 4.303], [0.16, 3.175, 5.899], [2.291, 10.029, 10.03], [3.043, 5.694, 7.901]], "N": [[6.278, 1.534, 9.659], [2.141, 5.415, 3.211], [4.121, 3.236, 3.956], [9.838, 4.94, 5.92], [3.703, 2.716, 9.816], [4.623, 1.784, 7.339]], "O": [[6.121, 8.526, 1.933], [9.666, 4.128, 2.936], [5.611, 9.443, 7.92], [6.784, 3.583, 2.94], [4.851, 8.665, 5.101], [1.183, 1.174, 0.456], [8.307, 10.011, 5.129], [8.817, 6.571, 8.166], [3.922, 0.109, 0.601], [4.671, 5.12, 1.922], [1.242, 6.324, 7.869], [0.385, 1.986, 7.29], [8.347, 8.432, 3.17], [7.137, 4.127, 0.303], [5.171, 1.608, 2.084], [1.565, 2.687, 4.995], [2.195, 0.243, 8.273], [3.762, 7.028, 6.871], [9.663, 9.672, 8.117], [1.219, 8.705, 0.215], [8.339, 1.122, 2.623], [7.568, 6.225, 2.329], [9.552, 7.499, 5.892], [4.746, 4.643, 7.925], [6.19, 1.545, 4.497], [7.348, 0.947, 7.219], [1.886, 2.864, 2.455], [2.954, 0.766, 3.873], [0.513, 7.057, 2.242], [4.797, 6.086, 4.554], [8.74, 2.578, 4.97], [0.288, 10.001, 3.324], [2.511, 3.881, 7.778], [0.883, 4.68, 0.744], [7.488, 3.506, 8.013], [3.44, 7.359, 1.745], [2.387, 8.251, 3.757], [5.763, 6.356, 0.196], [1.423, 9.864, 6.012], [8.449, 8.121, 0.55], [8.963, 2.247, 9.902], [3.138, 6.073, 9.666], [6.435, 6.971, 6.51]], "Si": [[5.536, 2.524, 3.408], [4.731, 1.592, 0.456], [5.934, 0.971, 8.059], [4.231, 6.254, 0.73], [2.06, 7.043, 2.711], [2.637, 2.407, 3.861], [7.533, 7.814, 1.851], [4.004, 3.166, 8.177], [4.973, 7.138, 5.758], [8.807, 9.941, 3.591], [9.949, 6.245, 6.943], [1.134, 4.303, 2.315], [7.511, 2.811, 9.474], [0.79, 0.401, 7.395]], "Y": [[4.444, 9.297, 2.846], [7.913, 8.677, 6.999], [0.316, 6.85, 9.986], [1.261, 2.982, 9.444], [9.333, 6.23, 4.047], [3.79, 9.8, 6.751], [9.416, 0.156, 0.391], [6.725, 5.476, 8.318]]}}, "run_times": ["a learned potential's quench at 7 K/ps in LAMMPS, 4 melts to a run, 4 runs (400 atoms): 3,305 to 3,688 s each on 4 vCPUs (Intel Xeon).", "a learned potential's quench of 6 small cells in LAMMPS (79 atoms): 219 s on 4 vCPUs (AMD EPYC).", "r²SCAN relaxation, 6 runs (79 atoms): 23 to 87 s each on 16 vCPUs (Intel Xeon).", "r²SCAN single point, 6 runs (79 atoms): 8 to 18 s each on 16 vCPUs (Intel Xeon).", "HSE06 single point, 6 runs (79 atoms): 17 to 30 s each on 16 vCPUs (Intel Xeon)."]}